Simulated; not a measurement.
{"formula": "AgBe4SbO7", "space_group": "P6_3mc", "property": "orbital make-up of the electronic states", "method": {"name": "r²SCAN, with Löwdin's projections of the states", "program": "our DFT code", "known_error": "In our tests on 61 crystals, our DFT code and VASP agreed within 0.05 eV on a centre and 1 point on a share nine times in ten, but another choice of orbitals often changes a share by 10 to 60% of itself, and typically moves a centre by 0.1 eV, or by 0.3 for an early metal's d and 0.7 for a metal's p."}, "notes": ["Our DFT code projects the states on free atoms' orbitals, made orthogonal by Löwdin's method, and our own script averages over energy, so counts and shares are approximate.", "A shell's centre is the mean energy of the middle 80% of its filled states, over all its element's atoms, and its marks are the means around their 10% and 90% points. Its count includes its share of the bonds, so a formally empty shell has one too.", "What a shell has below the lowest energy that is counted, as in the 2s bands of N, O and F, is left out, so its count can be short.", "Energies are from the valence-band top, and states are counted down to −12 eV, or −17 for Sb 5s. A shell may have gaps between its marks, so its centre is a mean and needn't be a level. Weight in a distant band can pull a mark far out, and the centre too.", "The shares of the highest filled and the lowest empty state are means over any states that are degenerate with them. Those within 0.3 eV can differ, since a flatter band nearby can outweigh that state.", "These states are calculated without spin–orbit coupling, which would split Sb 5p.", "The remaining notes are on the crystal's structure and ground state.", "r²SCAN puts Cu's and Ag's filled d levels too high, so such a compound's gap is typically 0.8 to 1.5 eV too narrow, and can close."], "caution": "Some of these results are doubtful; see the notes after them.", "values": {"filled_shells": {"Ag 4d": {"electrons_per_atom": 9.9, "centre_eV": -1.17, "lower_mark_eV": -2.7, "upper_mark_eV": -0.2}, "Sb 5s": {"electrons_per_atom": 0.7, "centre_eV": -8.93, "lower_mark_eV": -9.4, "upper_mark_eV": -7.4}, "Sb 5p": {"electrons_per_atom": 1.1, "centre_eV": -5.6, "lower_mark_eV": -6.7, "upper_mark_eV": -3.6}, "O 2p": {"electrons_per_atom": 5.0, "centre_eV": -3.5, "lower_mark_eV": -6.3, "upper_mark_eV": -1.1}}, "shares_within_0.3_eV_of_the_valence_band_top_percent": {"Ag 4d": 53, "O 2p": 46, "the rest": 1}, "shares_within_0.3_eV_of_the_conduction_band_bottom_percent": {"O 2p": 10, "Sb 5s": 7, "the rest": 82}, "shares_of_the_highest_filled_state_percent": {"Ag 4d": 51, "O 2p": 48, "the rest": 1}, "shares_of_the_lowest_empty_state_percent": {"Sb 5s": 7, "O 2p": 7, "the rest": 86}}, "structure": {"cell": {"a": 5.456, "c": 8.892}, "sites": [["Ag", "2b", "1/3", "2/3", 0], ["Be", "2a", 0, 0, 0.0639], ["Be", "6c", 0.1656, 0.8344, 0.3116], ["Sb", "2b", "1/3", "2/3", 0.6247], ["O", "2a", 0, 0, 0.2496], ["O", "6c", 0.1615, 0.8385, 0.4964], ["O", "6c", 0.4954, 0.5046, 0.2535]], "relaxed_in": "r²SCAN", "starting_structure": "a guess, made by putting other elements into another crystal's structure, and relaxing or resizing it with learned potentials"}, "ground_state": {"method": "r²SCAN", "program": "our DFT code", "energy_above_hull_meV_per_atom": 0, "magnetic_order": "none"}, "notes_on_the_results": {"notes": ["The rest of the states lies in shells that aren't named, such as most elements' outer s, or in no orbital, as between the atoms. At the conduction-band bottom it is so large that the named shells are a poor description. Most metals' empty p shells aren't projected on, so their neighbours' counts and shares take in part of that weight."]}, "run_times": {"this_property": ["Our DFT code, r²SCAN single point with density of states (26 atoms, 108 k-points, 1,008-point k-mesh for the density of states): 14 s on 16 vCPUs (AMD EPYC)."]}}